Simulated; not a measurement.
{"film": "amorphous In–Ga–Zn oxide (In:Ga:Zn = 1:1:2)", "defect": "one added O", "series": "Added O atoms in amorphous In–Ga–Zn oxide (In:Ga:Zn = 1:1:2), from site to site", "method": "Plane-wave PAW DFT in our DFT code, at the one k-point (¼, ¼, ¼) and at the film's own fixed lattice. r²SCAN found the structures, with the middle of a smooth cutoff at 330 eV in the searches and then at 540 eV. HSE06, DD-PBE0 and HISS are single points at those structures, at 510 eV. DD-PBE0 has 1/ε∞ = 0.28 of exact exchange, by the film's calculated ε∞, and HISS is a double range-separated hybrid. An even number of electrons was relaxed without spin, and then tested for a lower magnetic state in r²SCAN, but in the hybrids only at a peroxide's saddles with a narrow gap. \"HSE06, relaxed\" is no single point, but has each structure converged again in HSE06. At each charge DFT relaxed starting structures about the site. Where a first round of those gave a form of the wanted sort, with an even number of electrons, a learned potential proposed more. The lowest form of that sort was taken, which needn't be the lowest in the cell. Where hops were searched, it then settled, step by step, into any lower minimum that it reaches with its charge kept, either over less than 0.2 eV or, if that minimum is no hop away, by a way no higher than its lowest hop. The film wasn't annealed about it. At −2 the added O is an oxide ion like the rest, and is taken to be the one that is left over when all O are matched to the perfect film's sites by the least movement. At 0 two O are bonded, as a peroxide. The first starts lay within about 3.5 Å of the chosen O, and were followed wherever they relaxed to. The charge −1, which has one hole within 4.2 Å of the added O, was searched from their forms. A single hole counts as trapped if two atoms have at least 0.45 of its spin in r²SCAN, by Hirshfeld's moments. r²SCAN tends to spread a hole, and to distort the film too little about it. It may find none where a hybrid would, and the hybrids' single points may bind one too weakly. That, or a missed form, would make the correlation energy U too low. So a hole was also relaxed in HSE06 directly, with the metals pushed back from one O near the defect, and the spin set there. It began from r²SCAN's lowest minimum, or from the form with no hole, and r²SCAN's starts may include its result. In \"HSE06, relaxed\", levels and comparisons between sites take the lower of the two forms, unless that hole went over 4.2 Å away. Where it's over 0.1 eV the lower, those comparisons leave out the other methods' values that involve this charge, as a film's means always do. They leave out those values in every method where HSE06's hole didn't stay at the defect, and r²SCAN's lies over 0.2 eV above one that spread or went elsewhere. A hop moves the defect by over 1.5 Å, or changes which anions are bonded to each other. It keeps its charge all the way, and in r²SCAN has a barrier back of at least 0.15 eV. Ways on which the charge leaves for a band weren't aimed at, and don't count. An oxide ion often moves by pushing on the next, so any O within 3 Å of it may make that move. But where the spare's own place moves no more than 1.5 Å, it's called a rearrangement, and isn't ranked among the ion's hops. A peroxide's paths were searched without spin, so a lower one on which its two holes part would be missed. A hop's barrier is r²SCAN's highest saddle over the start, with no zero-point energy or correction for images. Where it has several, those within 0.1 eV of that one were tested too, and some lower ones, as where its prefactor is large. So was every saddle at which a peroxide's bond is over 1.6 Å long, or shared with a third O, as the hybrids raise those. Its rate adds the waiting time over any of them that lengthens the wait by a quarter or more in some method. An untested one may still be the slowest. A rate is along that one way, and counts no time in any minimum but the start. A hop's end may fall further. A single hop may be undone, so these aren't the activation energies of diffusion. Climbing-image nudged elastic bands (NEBs) ran towards the likeliest neighbouring minima. A saddle was sought at each hump, and any that converged was relaxed down both sides, until saddles, or NEBs with no hump, joined the two ends, or a few rounds had run. The lowest hops found are given, with each sort of end in turn. Rates are from harmonic transition-state theory with quantum modes and no thermal expansion, times Skodje and Truhlar's tunnelling factor for a parabolic barrier. A prefactor is one saddle's rate divided by exp(−barrier/kT), so it includes the zero-point energy, which the barrier leaves out. Every method's rate has r²SCAN's prefactor, in which any other mode within 15 cm⁻¹ of zero counts as 15. The modes are the whole cell's, at the lower cutoff. Structures and charges are r²SCAN's. A way that was still unjoined after a few rounds of NEBs was dropped, unless those put it under every joined hop, in which case more were run. In, Ga and Zn count as bonded to O, F or N within 2.65, 2.35 and 2.5 Å, and to Cl within 0.35 more. Two anions are bonded within 2.1 Å, or 2.3 with Cl. A metal's count of O leaves out an added O₂. Its bond to O is broken or made if it passes that length by 0.15 Å on both sides.", "film's_making": "The film is modelled by 8 cubic, periodic and stoichiometric cells of 162 atoms, with no surface and no hydrogen of their own. A learned potential cooled each from a melt, at 30 K/ps from 1,900 to 700 K, at no pressure. Most compositions were cooled more slowly, but those like this one then tend to crystallise. r²SCAN relaxed the cells to zero pressure, though a cube keeps a shear stress of about 1 GPa, and aged them: it put a vacancy (neutral, and +2) or a proton at each O, or a hydride beside each metal atom, relaxed, undid that and relaxed again, and kept any form that was over 0.04 eV lower with no O–O or metal–metal bond. A wider search can still find lower ones. A sputtered or ALD film isn't made so, and its structure may differ.", "known_errors": "At 14 sites of seven such defects in two compositions, r²SCAN's search was repeated with about twice the starts and paths. Two, of F and Cl in an O's place, found lower starts and hadn't ended. Of the others' 14 lowest barriers, eight stayed within 0.05 eV, and six fell, by 3 to 23%, so a lower hop is often missed. Converged again in cells four times as large, in r²SCAN at the lower cutoff, 13 barriers moved by 0.06 eV (root mean square; 4% of their mean), and one of them by about 20%. Another, which moves 26 atoms, didn't converge there. At the same structures, 94 r²SCAN barriers, none of them O₂'s, differed in VASP by 0.05 eV (root mean square; 4% of their mean), and the oxide ion's by 9%. Against the RPA at the same structures, 131 barriers of F, Cl, N₂ and the oxide ion differed by 8% in r²SCAN, 4% in HSE06, 5% in DD-PBE0 and 14% in HISS (root mean squares, over their mean of 1.3 eV). But 31 of a peroxide were on average 5% under the RPA's in r²SCAN, and 28% over it in HSE06, 33% in DD-PBE0 and 55% in HISS. These defects' prefactors weren't tested, and nor was the harmonic approximation.", "lab_check": "We know of no measured barrier or rate that is surely this defect's, so these values are unchecked.", "cell": {"atoms": "In18 Ga18 Zn36 O90", "side_Å": 12.8, "film's_density_g/cm³": 5.67}, "site": "cell 6, site 156, an O that was chosen at random, apart from its cell's others", "charges": [{"charge": "−2", "start": {"it_is": "an oxide ion", "its_anions": [{"atom": "O", "its_metals_(and_how_many_O_each_has)": "Ga at 1.83 Å (4 O), Zn at 1.89 Å (4 O), Zn at 1.98 Å (4 O)", "Bader_charge_e": -1.29}]}, "other_charges'_lowest_forms,_with_electrons_at_the_conduction_edge": {"0": {"away_Å": 4.6, "over_this_start,_with_that_move_but_no_barrier_eV": {"r²SCAN": 1.68, "HSE06": 1.99, "DD-PBE0": 2.81, "HISS": 2.7, "HSE06, relaxed": 2.04}}, "−1": {"away_Å": 0.5, "over_this_start,_with_that_move_but_no_barrier_eV": {"r²SCAN": 1.24, "HSE06": 1.67, "DD-PBE0": 2.09, "HISS": 2.14, "HSE06, relaxed": 1.68}}}, "search": "85 relaxations at neighbouring places, 57 NEBs and 63 saddles, some of which may be the same", "hops": [{"hop": "the spare oxide ion moves on", "the_spare's_place_moves,_whichever_O_takes_it,_by_Å": 4.25, "saddles_on_the_way": 4, "film's_change": {"furthest_move": "O by 1.54 Å", "move_over_0.5_Å": "7 O, 4 Zn, 1 In and 1 Ga", "bonds_broken": "3 In–O, 2 Ga–O and 7 Zn–O", "bonds_made": "1 In–O, 1 Ga–O and 7 Zn–O"}, "saddle": {"its_unstable_mode_moves_most": "O", "moving_O's_metals": "Ga at 1.78 Å (4 O), Zn at 1.90 Å (4 O), Zn at 2.39 Å (5 O)", "atoms_within_3.5_Å_of_the_moving_O_xyz": "O 0.00 0.00 0.00; Ga 0.95 1.47 0.33; Zn -1.25 -1.38 -0.40; Zn 0.68 -0.78 2.15; O 1.41 1.04 2.11; O 2.04 -1.66 0.90; Zn 1.12 -1.37 -2.19; O -2.30 -0.25 -1.74; O 0.26 -2.72 -0.98; O 1.27 0.54 -2.63; In -0.76 0.80 -2.76; O -0.04 3.03 0.09; O -2.36 -1.88 1.05; O -0.96 0.06 3.12; O 2.47 2.23 -0.51", "imaginary_wavenumber_cm⁻¹": 126}, "end": {"it_is": "an oxide ion", "its_anions": [{"atom": "O", "its_metals_(and_how_many_O_each_has)": "Zn at 1.95 Å (4 O), Zn at 1.96 Å (4 O), In at 2.09 Å (5 O)", "Bader_charge_e": -1.29}]}, "end_over_the_start_eV": {"r²SCAN": -0.2, "HSE06": -0.24, "DD-PBE0": -0.25, "HISS": -0.3, "HSE06, relaxed": -0.24}, "barrier_eV": {"r²SCAN": 0.72, "HSE06": 0.72, "DD-PBE0": 0.73, "HISS": 0.75, "HSE06, relaxed": 0.72}, "barrier's_range_across_methods": {"eV": 0.03, "percent_of_their_mean": 4}, "zero-point_change_eV": -0.05, "rates": {"100 °C": {"prefactor_THz": 69.0, "log10_of_the_rate_per_second": {"r²SCAN": 4.1, "HSE06": 4.1, "DD-PBE0": 3.9, "HISS": 3.7, "HSE06, relaxed": 4.1}, "range_in_decades": 0.4}, "250 °C": {"prefactor_THz": 60.0, "log10_of_the_rate_per_second": {"r²SCAN": 6.9, "HSE06": 6.8, "DD-PBE0": 6.7, "HISS": 6.5, "HSE06, relaxed": 6.8}, "range_in_decades": 0.3}, "400 °C": {"prefactor_THz": 56.0, "log10_of_the_rate_per_second": {"r²SCAN": 8.4, "HSE06": 8.4, "DD-PBE0": 8.3, "HISS": 8.1, "HSE06, relaxed": 8.3}, "range_in_decades": 0.2}}, "notes": ["Much of the cell rearranges on the way, so its barrier and prefactor may depend strongly on the cell's size."]}, {"hop": "the spare oxide ion moves on", "the_spare's_place_moves,_whichever_O_takes_it,_by_Å": 3.53, "saddles_on_the_way": 5, "film's_change": {"furthest_move": "O by 1.73 Å", "move_over_0.5_Å": "9 O, 2 Zn and 1 In", "bonds_broken": "4 In–O, 2 Ga–O and 3 Zn–O", "bonds_made": "2 In–O, 2 Ga–O and 2 Zn–O"}, "saddle": {"its_unstable_mode_moves_most": "O", "moving_O's_metals": "Zn at 1.88 Å (4 O), Zn at 1.90 Å (4 O)", "atoms_within_3.5_Å_of_the_moving_O_xyz": "O 0.00 0.00 0.00; Zn -1.71 -0.37 -0.68; Zn 0.28 0.24 1.86; Ga 0.95 2.31 -0.42; Zn 1.14 -0.39 -2.26; Ga 1.49 -2.13 -0.04; O 2.45 -0.66 -0.72; O 1.30 1.88 1.39; O 0.82 1.63 -2.16; O -2.77 -0.85 0.84; O 0.55 -2.48 -1.64; O -2.48 0.97 -1.96; O -1.22 1.17 2.88; O 0.57 -3.03 1.30", "imaginary_wavenumber_cm⁻¹": 164}, "end": {"it_is": "an oxide ion", "its_anions": [{"atom": "O", "its_metals_(and_how_many_O_each_has)": "Ga at 1.85 Å (4 O), Zn at 1.93 Å (4 O), In at 2.14 Å (6 O)", "Bader_charge_e": -1.3}]}, "end_over_the_start_eV": {"r²SCAN": 0.35, "HSE06": 0.29, "DD-PBE0": 0.27, "HISS": 0.19, "HSE06, relaxed": 0.28}, "barrier_eV": {"r²SCAN": 0.84, "HSE06": 0.84, "DD-PBE0": 0.85, "HISS": 0.87, "HSE06, relaxed": 0.82}, "barrier's_range_across_methods": {"eV": 0.05, "percent_of_their_mean": 6}, "zero-point_change_eV": -0.02, "rates": {"100 °C": {"prefactor_THz": 40.0, "log10_of_the_rate_per_second": {"r²SCAN": 2.3, "HSE06": 2.3, "DD-PBE0": 2.1, "HISS": 1.8, "HSE06, relaxed": 2.5}, "range_in_decades": 0.7}, "250 °C": {"prefactor_THz": 39.0, "log10_of_the_rate_per_second": {"r²SCAN": 5.5, "HSE06": 5.5, "DD-PBE0": 5.4, "HISS": 5.2, "HSE06, relaxed": 5.7}, "range_in_decades": 0.5}, "400 °C": {"prefactor_THz": 39.0, "log10_of_the_rate_per_second": {"r²SCAN": 7.3, "HSE06": 7.3, "DD-PBE0": 7.2, "HISS": 7.1, "HSE06, relaxed": 7.4}, "range_in_decades": 0.4}}}], "barriers_of_the_other_hops_that_were_found,_in_r²SCAN_at_the_lower_cutoff_eV": [0.92, 1.16, 1.36], "notes": ["While its hops were searched, it settled 0.31 eV under the first search's lowest form, in r²SCAN, and they start from there.", "r²SCAN's search also met a minimum 0.20 eV under the start, with the defect 4.2 Å away and 13 of the atoms moved by over 0.5 Å. That may be a gain of the film's own."]}, {"charge": "0", "start": {"it_is": "a peroxide ion", "bonds": ["O–O at 1.469 Å"], "its_anions": [{"atom": "O", "its_metals_(and_how_many_O_each_has)": "Ga at 1.97 Å (4 O), Ga at 2.05 Å (5 O)", "Bader_charge_e": -0.73}, {"atom": "O", "its_metals_(and_how_many_O_each_has)": "Ga at 1.92 Å (4 O), Zn at 1.95 Å (4 O)", "Bader_charge_e": -0.69}]}, "other_charges'_lowest_forms,_with_electrons_at_the_conduction_edge": {"−1": {"away_Å": 4.8, "over_this_start,_with_that_move_but_no_barrier_eV": {"r²SCAN": -0.44, "HSE06": -0.32, "DD-PBE0": -0.71, "HISS": -0.56, "HSE06, relaxed": -0.36}}, "−2": {"away_Å": 4.6, "over_this_start,_with_that_move_but_no_barrier_eV": {"r²SCAN": -1.68, "HSE06": -1.99, "DD-PBE0": -2.81, "HISS": -2.7, "HSE06, relaxed": -2.04}}}, "search": "36 relaxations at neighbouring places, 11 NEBs and 16 saddles, some of which may be the same", "hops": [{"hop": "the O–O bond passes to another pair of O", "saddles_on_the_way": 3, "film's_change": {"furthest_move": "O by 1.72 Å", "move_over_0.5_Å": "2 O", "bonds_broken": "1 Ga–O and 1 Zn–O", "bonds_made": "1 Ga–O and 1 Zn–O"}, "saddle": {"its_unstable_mode_moves_most": "O", "bonds": ["O–O at 1.921 Å", "O–O at 1.894 Å"], "its_anions": [{"atom": "O", "its_metals_(and_how_many_O_each_has)": "Ga at 1.94 Å (5 O), Ga at 2.16 Å (5 O), Zn at 2.31 Å (5 O)", "Bader_charge_e": -0.71}, {"atom": "O", "its_metals_(and_how_many_O_each_has)": "In at 2.07 Å (5 O), Ga at 2.08 Å (5 O), In at 2.10 Å (6 O)", "Bader_charge_e": -1.02}, {"atom": "O", "its_metals_(and_how_many_O_each_has)": "Ga at 1.94 Å (4 O), Zn at 2.00 Å (5 O), Ga at 2.04 Å (5 O)", "Bader_charge_e": -1.01}], "moving_O's_metals": "Ga at 1.94 Å (5 O), Ga at 2.16 Å (5 O), Zn at 2.31 Å (5 O)", "atoms_within_3.5_Å_of_the_moving_O_xyz": "O 0.00 0.00 0.00; O -1.57 -0.21 1.04; O 1.71 0.62 -0.63; Ga 0.11 0.29 -1.91; Ga -0.54 -1.95 0.75; Zn -0.40 1.08 2.01; O 1.19 -2.47 0.21; O 0.21 2.68 0.73; O 1.44 0.79 2.57; O -1.37 -0.45 -2.77; Ga -3.09 0.50 0.08; O 1.35 -0.88 -2.70; In 2.30 1.99 0.85; O 0.06 2.10 -2.43; In 2.97 -0.88 -1.29; O -1.65 -2.92 -0.37; O -2.67 1.83 -1.13", "imaginary_wavenumber_cm⁻¹": 258}, "end": {"it_is": "a peroxide ion", "bonds": ["O–O at 1.487 Å"], "its_anions": [{"atom": "O", "its_metals_(and_how_many_O_each_has)": "Ga at 1.86 Å (4 O), Zn at 2.47 Å (5 O)", "Bader_charge_e": -0.66}, {"atom": "O", "its_metals_(and_how_many_O_each_has)": "In at 2.09 Å (5 O), In at 2.10 Å (6 O)", "Bader_charge_e": -0.74}]}, "end_over_the_start_eV": {"r²SCAN": 0.46, "HSE06": 0.49, "DD-PBE0": 0.51, "HISS": 0.59, "HSE06, relaxed": 0.48}, "barrier_eV": {"r²SCAN": 1.02, "HSE06": 1.49, "DD-PBE0": 1.59, "HISS": 1.97, "HSE06, relaxed": 1.47}, "barrier's_range_across_methods": {"eV": 0.95, "percent_of_their_mean": 63}, "zero-point_change_eV": -0.08, "rates": {"100 °C": {"prefactor_THz": 180.0, "log10_of_the_rate_per_second": {"r²SCAN": 0.5, "HSE06": -5.8, "DD-PBE0": -7.2, "HISS": -12.3, "HSE06, relaxed": -5.6}, "range_in_decades": 12.8}, "250 °C": {"prefactor_THz": 120.0, "log10_of_the_rate_per_second": {"r²SCAN": 4.3, "HSE06": -0.2, "DD-PBE0": -1.2, "HISS": -4.9, "HSE06, relaxed": -0.1}, "range_in_decades": 9.1}, "400 °C": {"prefactor_THz": 100.0, "log10_of_the_rate_per_second": {"r²SCAN": 6.4, "HSE06": 2.9, "DD-PBE0": 2.1, "HISS": -0.7, "HSE06, relaxed": 3.0}, "range_in_decades": 7.1}}}], "barriers_of_the_other_hops_that_were_found,_in_r²SCAN_at_the_lower_cutoff_eV": [1.26, 1.46, 1.59, 1.62, 1.68, 1.85], "notes": ["In r²SCAN, HSE06, DD-PBE0, HISS and relaxed HSE06, another charge's lowest form lies under the top of every hop that was found, so it may sooner change its charge in a film that has free electrons. Doing so in place may take more."]}], "note_on_the_runs": "A run of rough relaxations has up to four, with the time of all and the steps of the longest.", "run_times": ["rough r²SCAN relaxations of a search, in our DFT code, 33 runs (163 atoms): 227 to 2,626 s each on 4 vCPUs (AMD EPYC, AMD EPYC 9755, Intel Xeon).", "rough r²SCAN bands, with their saddles and descents, in our DFT code, 68 runs (163 atoms): 219 to 4,985 s each on 4 vCPUs (AMD EPYC, AMD EPYC 9755, Intel Xeon).", "r²SCAN saddle search and single point, in our DFT code, 3 runs (163 atoms): 284 to 1,233 s each on 8 vCPUs (Intel Xeon).", "single points in HSE06, DD-PBE0, HISS, with the search for lower states, in our DFT code, 6 runs (163 atoms): 40 to 62 s each on one H100.", "HSE06 saddle search and single point, in our DFT code, 3 runs (163 atoms): 30 to 39 s each on one H100.", "r²SCAN relaxation and single point, in our DFT code, 3 runs (163 atoms): 242 to 799 s each on 8 vCPUs (Intel Xeon).", "HSE06 relaxation and single point, in our DFT code, 3 runs (163 atoms): 22 to 33 s each on one H100.", "the whole cell's rough r²SCAN force constants, by finite differences, in our DFT code, 5 runs (163 atoms): 174 to 183 s each on one H100."]}